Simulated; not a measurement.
{"formula": "RbRu2(P2O7)2", "space_group": "P-1", "property": "effective masses", "method": {"name": "r²SCAN without spin–orbit coupling or phonons, as the bare bands' conductivity masses, averaged over each edge's carriers at 300 K", "program": "The DFT code and BoltzTraP2 26.3.1"}, "notes": ["A carrier's mass is the harmonic mean over directions.", "The distance to the next band is the least at one k-point, among the states within 0.1 eV of the edge.", "The moments are held in their order, which a real crystal may have lost at 300 K. Another order, even of nearly the same energy, can halve or double a heavy mass.", "Values are capped at 50 mₑ. A heavier mass is only rough, and the interpolation's noise can make it far too light.", "The remaining notes are on the crystal's structure and ground state.", "r²SCAN can choose the wrong magnetic order, or give one to a crystal that really has none."], "caution": "Some of these results are doubtful; see the notes after them.", "values": {"electron_mass_mₑ": 8.7, "electron_masses_by_direction_mₑ": {"at 4° from [11−1]": 3.3, "at 18° from [1−1−1]": 30, "at 30° from [101]": "over 50"}, "electron_density_of_states_mass_mₑ": 11, "effective_density_of_conduction_states_at_300_K_per_cm3": 9.6e+20, "distance_to_the_next_conduction_band_of_its_spin_eV": 0.09, "hole_mass_mₑ": 3.4, "hole_masses_by_direction_mₑ": {"at 6° from [11−1]": 1.3, "at 10° from [1−1−1]": 13, "at 29° from [101]": "over 50"}, "hole_density_of_states_mass_mₑ": 6.1, "effective_density_of_valence_states_at_300_K_per_cm3": 3.8e+20, "distance_to_the_next_valence_band_of_its_spin_eV": 0.03}, "structure": {"cell": {"a": 4.816, "b": 7.274, "c": 7.887, "alpha": 91.08, "beta": 92.51, "gamma": 105.62}, "sites": [["Rb", "1a", 0, 0, 0], ["Ru", "1b", 0, 0, 0.5], ["Ru", "1e", 0.5, 0.5, 0], ["P", "2i", 0.0281, 0.6189, 0.752], ["P", "2i", 0.3815, 0.7541, 0.311], ["O", "2i", 0.0965, 0.8047, 0.6633], ["O", "2i", 0.1198, 0.3668, 0.0817], ["O", "2i", 0.1879, 0.5471, 0.3618], ["O", "2i", 0.1958, 0.8939, 0.3145], ["O", "2i", 0.3057, 0.5599, 0.7899], ["O", "2i", 0.3665, 0.2035, 0.5607], ["O", "2i", 0.4655, 0.7386, 0.1253]], "relaxed_in": "r²SCAN", "starting_structure": "a guess, made by putting other elements into another crystal's structure, and relaxing or resizing it with learned potentials"}, "ground_state": {"method": "r²SCAN", "program": "dft", "energy_above_hull_meV_per_atom": 0, "magnetic_order": "antiferromagnetic"}, "notes_on_the_results": {"notes": ["Electrons: 3.29 mₑ at 4° from [11−1], 29.8 at 18° from [1−1−1] and 150 at 30° from [101], with a harmonic mean of 8.72. Their density-of-states mass, with all bands and valleys, is 11.4 mₑ. At the edge's own wavevector, the next band of its spin lies 0.16 eV higher. Among the states within 0.1 eV of the edge, that vertical distance falls to about 0.09 eV.", "Holes: 1.27 mₑ at 6° from [11−1], 13.1 at 10° from [1−1−1] and 64 at 29° from [101], with a harmonic mean of 3.42. Their density-of-states mass, with all bands and valleys, is 6.11 mₑ. At the edge's own wavevector, the next band of its spin lies 0.17 eV lower. Among the states within 0.1 eV of the edge, that vertical distance falls to about 0.03 eV.", "The gap of these bands, 0.12 eV, is well under HSE06's, 1.09, but HSE06 can overstate the gaps of such compounds, so either may be the nearer.", "The real crystal may be a metal, without these band edges.", "The magnetic cell is twice as large as the crystal's primitive cell. That folds the bands, so the next band can be the same one, brought from another wavevector.", "The remaining notes are on the crystal's structure and ground state.", "Without a U, the gap in r²SCAN of a compound with moments on an open d shell can be several times too narrow.", "The ground state leaves out spin–orbit coupling, which is strong on Ru, and can change or remove the moments, and with them the order and any gap."], "on_the_method": {"known_error": "We have no test on magnets or on bands as narrow as its electrons' and holes', whose masses depend strongly on the functional, and whose real carriers often hop as small polarons."}}, "run_times": {"this_property": ["r²SCAN single point with band energies, 6 runs (42 atoms, 192 k-points, spin-polarised): from 75 s (bands at 1 k-point) to 4.4 min (bands at 61 k-points) on 16 vCPUs, summing to 19 min.", "BoltzTraP2, band interpolation and Boltzmann transport (42 atoms, 8 bands, 583 irreducible k-points): 14 s on 4 vCPUs (AMD EPYC).", "Together these used 5.1 vCPU-hours."]}}